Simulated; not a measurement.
{"formula": "Ca4GaSb", "space_group": "Pnma", "property": "Bader charges", "method": {"name": "r²SCAN, with Bader's analysis of the density", "program": "our DFT code", "known_error": "In our tests on over 100 crystals, our DFT code's and VASP's mean charges of an element differed by 0.01 e in the median, and by about 0.3 e at most, in perchlorates, where our DFT code's match a calculation with all the electrons."}, "notes": ["Sites are numbered by element in the order of the structure's list, and are given only where an element's atoms differ by 0.05 e or more.", "A Bader charge is not an oxidation state: in a salt it's usually smaller, and in an alloy it also counts how the atoms share the space.", "Our own script averages the atoms' charges, and gives any maximum of the density on a bond between two like atoms of a non-metal or metalloid to those atoms.", "The values leave out spin–orbit coupling."], "caution": "The crystal's structure or ground state is in some doubt; see the notes after the results.", "values": {"mean_charges_e": {"Ca": 1.3, "Ga": -2.95, "Sb": -2.24}, "charges_of_unlike_sites_e": {"Ca1": 1.23, "Ca2": 1.37, "Ca3": 1.28, "Ca4": 1.31}, "mean_basin_volumes_Å3": {"Ca": 17.2, "Ga": 57.8, "Sb": 56.8}}, "structure": {"cell": {"a": 8.102, "b": 4.862, "c": 18.623}, "sites": [["Ca", "4c", 0.0118, 0.25, 0.0647], ["Ca", "4c", 0.035, 0.25, 0.7796], ["Ca", "4c", 0.1324, 0.25, 0.354], ["Ca", "4c", 0.1433, 0.25, 0.5576], ["Ga", "4c", 0.2416, 0.25, 0.9341], ["Sb", "4c", 0.2603, 0.25, 0.192]], "relaxed_in": "r²SCAN", "starting_structure": "a guess, made by putting other elements into another crystal's structure, and relaxing or resizing it with learned potentials"}, "ground_state": {"method": "r²SCAN", "program": "our DFT code", "energy_above_hull_meV_per_atom": 0, "magnetic_order": "none"}, "notes_on_the_results": {"notes": ["The remaining notes are on the crystal's structure and ground state.", "The ground state's band edges weren't searched for again with spin–orbit coupling, so its gap with that may be too wide.", "In r²SCAN, a gap as narrow as this crystal's is often half the real one, or less."]}, "run_times": {"this_property": ["Our DFT code, r²SCAN single point with Bader charges (24 atoms, 48 k-points): 73 s on 4 vCPUs (Intel Xeon)."]}}